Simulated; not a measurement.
{"formula": "CmBr2Cl6", "space_group": "P-1", "property": "magnetic ground state among collinear orders", "method": {"name": "r²SCAN+rVV10", "program": "dft", "known_error": "On compounds of Ce, Yb and the actinides in our tests, it told rightly whether a magnet has a net moment or is an antiferromagnet in 29 of 41, and gave moments to 30 of 43 that have no magnetic order."}, "notes": ["The moments are spins alone, and a site's is that within a sphere whose radius is about 0.4 of its atom's shortest bond.", "A label such as Br1 counts that element's sites, in the structure's order.", "The values with spin–orbit coupling rest on a further run, with no atom moved and the spins started along c. All the others leave it out.", "The polarisation is averaged over about 0.1 eV.", "Nearly all the compounds of Cm from which the hull is built are copies of like elements' compounds, so a missing competing phase is likelier than usual.", "Without a U, r²SCAN+rVV10 can turn an insulating oxide or halide with moments into a metal.", "r²SCAN+rVV10 can give a metal moments that are too large, or that the real one lacks, and can choose the wrong order."], "caution": "Some of these results are doubtful; see the notes after them.", "structure": {"cell": {"a": 6.874, "b": 7.34, "c": 10.867, "alpha": 88.24, "beta": 81.3, "gamma": 86.87}, "sites": [["Cm", "2i", 0.0973, 0.2492, 0.4232], ["Br", "2i", 0.3005, 0.9844, 0.9099], ["Br", "2i", 0.3167, 0.4852, 0.8854], ["Cl", "2i", 0.0161, 0.0754, 0.6505], ["Cl", "2i", 0.1793, 0.3525, 0.1951], ["Cl", "2i", 0.1828, 0.7513, 0.0318], ["Cl", "2i", 0.2385, 0.5382, 0.5284], ["Cl", "2i", 0.441, 0.2504, 0.7674], ["Cl", "2i", 0.4699, 0.102, 0.4015]], "relaxed_in": "r²SCAN+rVV10", "starting_structure": "a guess, made by putting other elements into another crystal's structure, with its cell estimated from like compounds, by learned potentials and a fit to DFT's volumes"}, "values": {"magnetic_order": "ferromagnetic", "kind_of_order_is_decided_in_this_method": false, "net_moment_μB_per_formula_unit": 6.04, "magnetisation_T": 0.26, "site_moments_μB": {"Cm": 6.51, "Br1": -0.06, "Br2": -0.06, "Cl6": -0.38, "Cl2": -0.09, "Cl5": -0.04, "Cl3": -0.04}, "spin_polarisation_at_fermi_level_percent": 69, "with_spin_orbit": {"sizes_of_spin_moments_μB": {"Cm": 6.31, "Cl": {"from": 0.02, "to": 0.37}}, "net_spin_moment_μB_per_formula_unit": 5.92}, "without_it_on_the_same_k_points": {"sizes_of_spin_moments_μB": {"Cm": 6.51, "Cl": {"from": 0.01, "to": 0.38}}, "net_spin_moment_μB_per_formula_unit": 6.04}, "list_of_orders": [{"order": "parallel spins (a net 6.0 μB per formula unit)", "energy_meV_per_magnetic_atom": 0}, {"order": "spins opposed in all of the Cm–Cm pairs at 4.16 Å, none at 4.18 Å, none at 6.86 Å and none at 10.05 Å", "energy_meV_per_magnetic_atom": 3.8}, {"order": "spins opposed in none of the Cm–Cm pairs at 4.16 Å, none at 4.18 Å, none at 6.86 Å and all at 10.05 Å", "energy_meV_per_magnetic_atom": 5.3}, {"order": "spins opposed in none of the Cm–Cm pairs at 4.16 Å, all at 4.18 Å, none at 6.86 Å and all at 10.05 Å", "energy_meV_per_magnetic_atom": 12.8}]}, "ground_state": {"method": "r²SCAN+rVV10", "program": "dft", "energy_above_hull_meV_per_atom": 148}, "notes_on_the_results": {"notes": ["By their coarse meshes of k-points, the list's energies can be several meV off.", "The crystal's relaxation began in space group C2/c with 18 atoms in the primitive cell, and didn't keep that symmetry.", "The magnetic order is undecided, since the lowest states are too close to rank with confidence. One of them has opposed spins and no net moment, and the values are for another.", "This is the lowest state found from 29 collinear starts. The list's distances and energies, per Cm, are from rougher runs with fewer k-points, on one structure close to the final one. With the two compared states relaxed and with the full k-points, the best other state lies 1.5 meV per Cm higher. The list leaves out further states, from +12.9 up.", "Parallel spins gain 164 meV per Cm by a distortion that changes the crystal's symmetry, to which an opposed order led, and the comparison allows for that.", "The ground state's Fermi level lies about 0.2 eV below a gap of about 0.7 eV, with 1 hole between them for every 18 atoms. The minority spin has a gap of 2.46 eV, with the Fermi level within 0.05 eV of its lower edge."]}}